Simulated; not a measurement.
{"series": "added HX (6.1 per nm², or 8/5 for each (1×1) cell of the unreconstructed face), on α-quartz SiO₂(10-10) with 7.6 vicinal silanols per nm²", "what_changes": "the halogen X", "about": "These values are gathered from the members' own records, and the series may have further members that aren't given here. A pair of members is compared in the methods that have both. The methods disagree on it if two put it in opposite orders, each by more than any stated margin, and it's otherwise too close to tell if one is within that margin. Signs are counted likewise. A percentage is null where the mean size is within the margin. Agreement between methods doesn't show that they're right.", "quantities": [{"quantity": "the mean energy of HX(g) → HX(surface, split or whole), in eV", "methods_and_checks": ["r²SCAN+rVV10, on the lowest structures that a search on learned potentials and DFT's relaxations found. A mean or a change counts from the starting surface. RPBE, rev-vdW-DF2 and HSE06 are single points on the r²SCAN+rVV10 structures and lattice, and of those only rev-vdW-DF2 has dispersion. The cell keeps the untreated lattice, so a modified layer can be strained. Energies have no zero-point, thermal or spin–orbit terms, and none is a barrier. These values haven't been checked against measurements."], "members": [{"member": "F", "note": "The added atoms lie on the surface, and break none of its back bonds. Still whole: 0 of the 8 HF. Formed, and still on the surface: 4 H₂O and 2 H₃O⁺.", "r²SCAN+rVV10": -0.84, "RPBE": -0.53, "rev-vdW-DF2": -0.75, "HSE06": -0.67}, {"member": "Cl", "note": "The added atoms lie on the surface, and break none of its back bonds. Still whole: 5 of the 8 HCl. Formed, and still on the surface: 1 H₂O (1 bonded to an atom of the surface) and 1 H₃O⁺.", "r²SCAN+rVV10": -0.42, "RPBE": -0.01, "rev-vdW-DF2": -0.38, "HSE06": -0.19}], "agreement": {"margin": 0.03, "all methods": {"on_each_member's_sign": {"agree": 1, "disagree": 0, "too_close_to_tell": 1}, "on_each_pair's_order": {"agree": 1, "disagree": 0}}, "RPBE against r²SCAN+rVV10": {"on_each_member's_sign": {"agree": 1, "disagree": 0, "too_close_to_tell": 1}, "on_each_pair's_order": {"agree": 1, "disagree": 0}, "mean_difference": 0.36, "mean_absolute_difference_as_percent_of_the_mean_size": 57.1, "mean_absolute_difference_in_changes_between_members_as_percent_of_their_mean_size": 23.8}, "rev-vdW-DF2 against r²SCAN+rVV10": {"on_each_member's_sign": {"agree": 2, "disagree": 0}, "on_each_pair's_order": {"agree": 1, "disagree": 0}, "mean_difference": 0.065, "mean_absolute_difference_as_percent_of_the_mean_size": 10.3, "mean_absolute_difference_in_changes_between_members_as_percent_of_their_mean_size": 11.9}, "HSE06 against r²SCAN+rVV10": {"on_each_member's_sign": {"agree": 2, "disagree": 0}, "on_each_pair's_order": {"agree": 1, "disagree": 0}, "mean_difference": 0.2, "mean_absolute_difference_as_percent_of_the_mean_size": 31.7, "mean_absolute_difference_in_changes_between_members_as_percent_of_their_mean_size": 14.3}}}, {"quantity": "the rise of the vacuum level over the slab's inside, in eV", "methods_and_checks": ["r²SCAN+rVV10, on the lowest structures that a search on learned potentials and DFT's relaxations found. A mean or a change counts from the starting surface. RPBE, rev-vdW-DF2 and HSE06 are single points on the r²SCAN+rVV10 structures and lattice, and of those only rev-vdW-DF2 has dispersion. The cell keeps the untreated lattice, so a modified layer can be strained. Energies have no zero-point, thermal or spin–orbit terms, and none is a barrier. These values haven't been checked against measurements."], "members": [{"member": "F", "r²SCAN+rVV10": 0.2, "RPBE": 0.2, "rev-vdW-DF2": 0.19, "HSE06": 0.23}, {"member": "Cl", "r²SCAN+rVV10": 0.72, "RPBE": 0.76, "rev-vdW-DF2": 0.69, "HSE06": 0.73}], "agreement": {"margin": 0.03, "all methods": {"on_each_member's_sign": {"agree": 2, "disagree": 0}, "on_each_pair's_order": {"agree": 1, "disagree": 0}}, "RPBE against r²SCAN+rVV10": {"on_each_member's_sign": {"agree": 2, "disagree": 0}, "on_each_pair's_order": {"agree": 1, "disagree": 0}, "mean_difference": 0.02, "mean_absolute_difference_as_percent_of_the_mean_size": 4.3, "mean_absolute_difference_in_changes_between_members_as_percent_of_their_mean_size": 7.7}, "rev-vdW-DF2 against r²SCAN+rVV10": {"on_each_member's_sign": {"agree": 2, "disagree": 0}, "on_each_pair's_order": {"agree": 1, "disagree": 0}, "mean_difference": -0.02, "mean_absolute_difference_as_percent_of_the_mean_size": 4.3, "mean_absolute_difference_in_changes_between_members_as_percent_of_their_mean_size": 3.8}, "HSE06 against r²SCAN+rVV10": {"on_each_member's_sign": {"agree": 2, "disagree": 0}, "on_each_pair's_order": {"agree": 1, "disagree": 0}, "mean_difference": 0.02, "mean_absolute_difference_as_percent_of_the_mean_size": 4.3, "mean_absolute_difference_in_changes_between_members_as_percent_of_their_mean_size": 3.8}}}, {"quantity": "the energy to take off SiX₄(g), in eV", "methods_and_checks": ["r²SCAN+rVV10. Each value is one local removal from the lowest structure that a search found, with ligands from within 5 Å. What stays behind was only relaxed, so a value is an upper bound, and can jump by several eV between members with the atom that was within reach and how well its hole heals. All the methods share those structures, so their agreement doesn't make such a jump a trend in etching. None has been checked against a measurement. RPBE, rev-vdW-DF2 and HSE06 are single points on the r²SCAN+rVV10 structures and lattice, and of those only rev-vdW-DF2 has dispersion. The cell keeps the untreated lattice, so a modified layer can be strained. Energies have no zero-point, thermal or spin–orbit terms, and none is a barrier."], "members": [{"member": "F", "note": "Bonds cut: 3 Si–O, 1 F–H and 2 Si–F. It had 1 of its 4 ligands, and took 3 from other atoms.", "r²SCAN+rVV10": 2.69, "RPBE": 1.37, "rev-vdW-DF2": 2.44, "HSE06": 2.07}, {"member": "Cl", "note": "Bonds cut: 4 Si–O, 3 Cl–H and 1 Si–Cl. It had none of its 4 ligands, and took 4 from other atoms.", "r²SCAN+rVV10": 5.1, "RPBE": 2.93, "rev-vdW-DF2": 4.62, "HSE06": 3.98}], "agreement": {"margin": 0.03, "all methods": {"on_each_member's_sign": {"agree": 2, "disagree": 0}, "on_each_pair's_order": {"agree": 1, "disagree": 0}}, "RPBE against r²SCAN+rVV10": {"on_each_member's_sign": {"agree": 2, "disagree": 0}, "on_each_pair's_order": {"agree": 1, "disagree": 0}, "mean_difference": -1.74, "mean_absolute_difference_as_percent_of_the_mean_size": 44.8, "mean_absolute_difference_in_changes_between_members_as_percent_of_their_mean_size": 35.3}, "rev-vdW-DF2 against r²SCAN+rVV10": {"on_each_member's_sign": {"agree": 2, "disagree": 0}, "on_each_pair's_order": {"agree": 1, "disagree": 0}, "mean_difference": -0.365, "mean_absolute_difference_as_percent_of_the_mean_size": 9.4, "mean_absolute_difference_in_changes_between_members_as_percent_of_their_mean_size": 9.5}, "HSE06 against r²SCAN+rVV10": {"on_each_member's_sign": {"agree": 2, "disagree": 0}, "on_each_pair's_order": {"agree": 1, "disagree": 0}, "mean_difference": -0.87, "mean_absolute_difference_as_percent_of_the_mean_size": 22.3, "mean_absolute_difference_in_changes_between_members_as_percent_of_their_mean_size": 20.7}}}, {"quantity": "the energy to take off H₂O(g), in eV", "methods_and_checks": ["r²SCAN+rVV10. Each value is one local removal from the lowest structure that a search found, with ligands from within 5 Å. What stays behind was only relaxed, so a value is an upper bound, and can jump by several eV between members with the atom that was within reach and how well its hole heals. All the methods share those structures, so their agreement doesn't make such a jump a trend in etching. None has been checked against a measurement. RPBE, rev-vdW-DF2 and HSE06 are single points on the r²SCAN+rVV10 structures and lattice, and of those only rev-vdW-DF2 has dispersion. The cell keeps the untreated lattice, so a modified layer can be strained. Energies have no zero-point, thermal or spin–orbit terms, and none is a barrier."], "members": [{"member": "F", "note": "Bonds cut: none. It had 2 of its 2 ligands already.", "r²SCAN+rVV10": 0.76, "RPBE": 0.36, "rev-vdW-DF2": 0.68, "HSE06": 0.55}, {"member": "Cl", "note": "Bonds cut: 1 Si–O and 1 Cl–H. It had 1 of its 2 ligands, and took 1 from other atoms.", "r²SCAN+rVV10": 0.99, "RPBE": 0.46, "rev-vdW-DF2": 0.92, "HSE06": 0.73}], "agreement": {"margin": 0.03, "all methods": {"on_each_member's_sign": {"agree": 2, "disagree": 0}, "on_each_pair's_order": {"agree": 1, "disagree": 0}}, "RPBE against r²SCAN+rVV10": {"on_each_member's_sign": {"agree": 2, "disagree": 0}, "on_each_pair's_order": {"agree": 1, "disagree": 0}, "mean_difference": -0.465, "mean_absolute_difference_as_percent_of_the_mean_size": 53.1, "mean_absolute_difference_in_changes_between_members_as_percent_of_their_mean_size": 56.5}, "rev-vdW-DF2 against r²SCAN+rVV10": {"on_each_member's_sign": {"agree": 2, "disagree": 0}, "on_each_pair's_order": {"agree": 1, "disagree": 0}, "mean_difference": -0.075, "mean_absolute_difference_as_percent_of_the_mean_size": 8.6, "mean_absolute_difference_in_changes_between_members_as_percent_of_their_mean_size": 4.3}, "HSE06 against r²SCAN+rVV10": {"on_each_member's_sign": {"agree": 2, "disagree": 0}, "on_each_pair's_order": {"agree": 1, "disagree": 0}, "mean_difference": -0.235, "mean_absolute_difference_as_percent_of_the_mean_size": 26.9, "mean_absolute_difference_in_changes_between_members_as_percent_of_their_mean_size": 21.7}}}]}